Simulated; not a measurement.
{"reaction": "SiH(CH3)3 + SiH2Cl2 → SiCl(CH3)3 + SiH3Cl", "what": "Exchange of ligands in the gas: H on Si changes places with Cl on the Si of SiH2Cl2.", "about": "One reaction of two uncharged molecules in the gas. The first is a precursor for atomic layer or chemical vapour deposition, a fragment of one or the product of its earlier exchanges, and the other a co-reactant, etchant, by-product or radical that it may meet. Such reactions run where doses overlap, and are only analogues of those on a surface. The reaction was listed by rule, so the same pair may react faster in another way, and its molecules may never have been made. Each is taken as a monomer, though some, such as BH3 and many of Al's, dimerise. Formulas show which atoms are joined, and no multiple bonds.", "method": {"program": "PySCF 2.15.1, in Gaussian basis sets with density fitting. Elements beyond Kr have scalar-relativistic core potentials, and lighter ones no relativity.", "search": "The learned potential OrbMol-v2 searched each molecule's shapes, conformers and spins. It sought the path from random guesses with the bonds half made, and by drawing the free molecules together, and followed each saddle down on both sides. Isomers of one complex are taken to interconvert freely.", "structures": "The lowest few forms of each molecule and the lowest path's saddles were relaxed in ωB97X-D3(BJ), in def2-TZVP with def2-SVP on C and H. So were that path's intermediates, and the reactants' complex and the deepest one where the potential binds them by over 34 kJ/mol, in one whole spin. That functional also gave the harmonic vibrations (by finite differences), the dipoles, the Mayer bond orders and the Hirshfeld charges, whose free atoms are spherical, spin-restricted Hartree–Fock ones.", "energies": "Single points on those structures in def2-TZVPD, with no counterpoise correction. ωB97M-V is the main method, and each molecule has the spin that is lowest in it. Open shells are unrestricted, and so is a singlet saddle, pair's complex or molecule with a partly filled d shell, where ωB97X-D3(BJ) finds that lower. Those states were tested for stability only in that functional, from which the others start. The d⁰ molecules of Cr, Ru and Os were tested too, unless a doubt says otherwise, but are taken as open shells only where all four functionals prefer that by 8 kJ/mol or more, since exact exchange favours it. Other singlet molecules are restricted and untested. r²SCAN has no exact exchange, and usually puts barriers too low. Spin–orbit coupling is left out, but for the levels of free O, OH and halogen atoms, which are from separate first-order PBE0 runs in our DFT code.", "CCSD(T)": "On restricted Hartree–Fock orbitals with a frozen core, in def2-TZVPP, plus MP2's change on going to def2-QZVPP. It isn't extrapolated to a complete basis. Transition metals' outer s and p shells, and the d shells of Ga to Br and In to I, are correlated in these valence bases with no counterpoise correction, which overbinds their saddles and complexes (by up to 26 kJ/mol, or 39%, in a few tests in MP2).", "thermal_terms": "Ideal gases at 1 bar, of rigid rotors with unscaled harmonic vibrations, each in one conformer. The entropy of modes under about 100 cm⁻¹ is damped by Grimme's formula. All the methods share these terms.", "rates": "Transition-state theory from the free reactants over each saddle, with Eckart's tunnelling. That is in series with their meeting, as hard spheres 5 Å across, and with the products' parting, by detailed balance with such a meeting (or for a single product, with its falling apart at kT/h). They're forward rates, in the limit of high pressure, with any complex in a steady state. An error of 10 kJ/mol changes one eightfold at 300 °C. The shared entropies' error can be tenfold too, and isn't in the spread."}, "known_errors": ["Against measurements on small molecules, ωB97M-V missed three of our five marks. Its reaction enthalpies are off by 7 kJ/mol on average (8%) in 27 cases with no transition metal, which passed, and by 20 (24%) in 14 with one, which missed. Its 16 rates of abstraction are off threefold on average, which passed. Its 12 other rates are off twentyfold, and their changes between like cases by 106%, which missed. The worst are its only two of transition metals: Ti(NMe2)4 with NH3 is ten million times too slow, for no known reason, and Fe(CO)4 with H2, which changes spin, 20,000 times too fast. Its 20 activation energies are off by 7 kJ/mol (42%), which missed. In that order CCSD(T), which lacks that Ti case, is off by 6%, 16%, elevenfold, eightfold and 21%. Four more cases have no calculated rate. Nearly all the rates are of silanes and germanes, and none is of Mo, W, Ru, Rh or Ir, nor of an exchange between centres, a silylation, an addition to an oxo or a transfer of O.", "In 47 random cases with a rate, most of them small, a separate search from other random starts gave one over ten times higher in 1 (2%), by 300,000 times, and over ten times lower in 2.", "DFT refines only the potential's lowest saddle for a stage, unless that fails. "], "molecules": {"SiH(CH3)3": {"spin": "singlet", "reacting_bonds": ["Si–H 1.49 Å, order 0.94"], "charges_e": ["Si +0.36"], "dipole_D": 0.64, "symmetry_number": 3}, "SiH2Cl2": {"spin": "singlet", "reacting_bonds": ["Si–Cl 2.04 Å, order 1.18"], "charges_e": ["Si +0.35"], "dipole_D": 1.23, "symmetry_number": 2}, "SiCl(CH3)3": {"spin": "singlet", "reacting_bonds": ["Si–Cl 2.08 Å, order 1.09"], "charges_e": ["Si +0.39"], "dipole_D": 2.32, "symmetry_number": 3}, "SiH3Cl": {"spin": "singlet", "reacting_bonds": ["Si–H 1.48 Å, order 0.95"], "charges_e": ["Si +0.34"], "dipole_D": 1.34, "symmetry_number": 3}}, "reaction_enthalpy_at_298_K_kJ_mol": {"ωB97M-V": -21.4, "PW6B95-D3(BJ)": -19.8, "PBE0-D3(BJ)": -20.7, "r²SCAN-D4": -20.4, "CCSD(T)": -20.2, "range": "1.6 kJ/mol, 8% of their mean size", "signs": "agree"}, "of_which_zero_point_kJ_mol": -1.7, "reaction_entropy_at_298_K_J_mol_K": -5.1, "ωB97M-V_reaction_free_energy_at_1_bar_kJ_mol": {"100 °C": -19.5, "200 °C": -19.0, "300 °C": -18.5, "400 °C": -18.1}, "paths": [{"whole_spin": "singlet", "tries": 128, "path": "The lowest found. A lower one may exist.", "stages": [{"saddle_between": "the reactants' complex and the products' complex, by descents on the potential, whose saddle is like this one", "imaginary_mode_cm-1": "177i", "enthalpy_over_the_free_reactants_at_298_K_kJ_mol": {"ωB97M-V": 142.2, "PW6B95-D3(BJ)": 134.2, "PBE0-D3(BJ)": 130.5, "r²SCAN-D4": 135.0, "CCSD(T)": 154.5, "range": "24.0 kJ/mol, 17% of their mean size", "signs": "agree"}, "of_which_zero_point_kJ_mol": 4.1, "entropy_at_298_K_J_mol_K": -160.8, "parting": ["Si–H 1.74 Å, order 0.35", "Si–Cl 2.43 Å, order 0.54"], "forming": ["Si–Cl 2.54 Å, order 0.46", "Si–H 1.53 Å, order 0.58"], "other_bonds_between_the_two": ["Si–Si 2.96 Å, order 0.18"], "charge_on_the_first_reactants_atoms_e": 0.21, "structure_Å": "C 0.00 0.00 0.00; H -0.39 1.02 -0.12; H 1.01 0.07 0.44; H -0.64 -0.53 0.72; Si 0.12 -0.90 -1.65; H -1.58 -0.56 -1.58; C 0.65 -2.63 -1.25; H -0.22 -3.23 -0.94; H 1.11 -3.13 -2.12; H 1.37 -2.61 -0.41; C 1.10 0.19 -2.78; H 0.46 0.98 -3.20; H 1.53 -0.38 -3.62; H 1.91 0.67 -2.20; Cl -1.00 -1.88 -3.70; Si -2.56 -0.28 -2.73; H -2.11 0.65 -3.78; H -3.60 -1.29 -2.93; Cl -3.58 1.08 -1.47"}]}], "rates": {"°C": [100, 200, 300, 400], "log10_rate_constant_cm3_per_molecule_and_s": {"ωB97M-V": [-34.8, -30.4, -27.6, -25.5], "PW6B95-D3(BJ)": [-33.7, -29.6, -26.8, -24.9], "PBE0-D3(BJ)": [-33.1, -29.1, -26.5, -24.6], "r²SCAN-D4": [-33.8, -29.6, -26.9, -25.0], "CCSD(T)": [-36.5, -31.8, -28.7, -26.5], "range": [3.4, 2.7, 2.2, 1.9]}, "ωB97M-V_log10_chance_per_collision": [-25.3, -21.0, -18.2, -16.2], "ωB97M-V_limited_at_300_°C_by": "a saddle", "ωB97M-V_tunnelling_factor_at_the_highest_saddle": [1.0, 1.0, 1.0, 1.0]}, "run_times": ["search over shapes, conformers and spins, with the learned potential OrbMol-v2, 4 runs (5 to 14 atoms): 12 to 29 s each on 4 vCPUs (AMD EPYC, Intel Xeon).", "ωB97X-D3(BJ) relaxations and vibrations, and single points in four functionals, in PySCF, 3 runs (5 to 14 atoms): 37 to 213 s each on 4 vCPUs (AMD EPYC).", "ωB97X-D3(BJ) relaxations and vibrations, and single points in four functionals, in PySCF (14 atoms): 279 s on 8 vCPUs (Intel Xeon).", "search for a reaction's path, with the learned potential OrbMol-v2, 2 runs (19 atoms): 302 to 373 s each on 16 vCPUs (AMD EPYC, Intel Xeon).", "ωB97X-D3(BJ) saddle search and vibrations, and single points in four functionals, in PySCF (19 atoms): 721 s on 8 vCPUs (AMD EPYC).", "CCSD(T) in a triple-zeta basis, and MP2 in that and a quadruple-zeta one, in PySCF (19 atoms): 2,301 s on 32 vCPUs (AMD EPYC).", "CCSD(T) in a triple-zeta basis, and MP2 in that and a quadruple-zeta one, in PySCF (14 atoms): 525 s on 8 vCPUs (Intel Xeon).", "CCSD(T) in a triple-zeta basis, and MP2 in that and a quadruple-zeta one, in PySCF, 2 runs (5 atoms): 24 to 63 s each on 4 vCPUs (AMD EPYC).", "CCSD(T) in a triple-zeta basis, and MP2 in that and a quadruple-zeta one, in PySCF (14 atoms): 504 s on 16 vCPUs (AMD EPYC)."]}